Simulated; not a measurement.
{"formula": "Sc5Ir2Sn4", "space_group": "Pbam", "property": "magnetic ground state among collinear orders", "method": {"name": "r²SCAN", "program": "dft", "known_error": "On metals with no moment on V to Ni or in an f shell in our tests, it told rightly whether a magnet has a net moment or is an antiferromagnet in 4 of 7, gave moments to 7 of 18 that have no magnetic order, and made weak magnets' moments several times too large. Its competing phases and elements may have used any of our builds. Put on one zero, their energies agreed within 0.13 meV per atom in nine of ten, but about one magnetic run in fifty ended in another state."}, "notes": ["The moments are spins alone, and a site's is that within a sphere whose radius is about 0.4 of its atom's shortest bond.", "A label such as Sc1 counts that element's sites, in the structure's order.", "The values with spin–orbit coupling rest on a further run, with no atom moved and the spins started along c. All the others leave it out.", "r²SCAN can give a metal moments that are too large, or that the real one lacks, and can choose the wrong order."], "caution": "Some of these results are doubtful; see the notes after them.", "structure": {"cell": {"a": 7.706, "b": 17.344, "c": 3.378}, "sites": [["Sc", "2a", 0, 0, 0], ["Sc", "4g", 0.1286, 0.418, 0], ["Sc", "4g", 0.24, 0.2189, 0], ["Ir", "4h", 0.031, 0.3071, 0.5], ["Sn", "4h", 0.0855, 0.8467, 0.5], ["Sn", "4h", 0.2008, 0.5667, 0.5]], "relaxed_in": "r²SCAN", "starting_structure": "a guess, made by putting other elements into another crystal's structure, and relaxing or resizing it with learned potentials"}, "values": {"magnetic_order": "antiferromagnetic", "kind_of_order_is_decided_in_this_method": false, "net_moment_μB_per_formula_unit": 0.0, "site_moments_μB": {"Sc1": [0.43, -0.43], "Sc2": [0.07, -0.07]}, "with_spin_orbit": {"sizes_of_spin_moments_μB": {"Sc": {"from": 0.0, "to": 0.44}}}, "without_it_on_the_same_k_points": {"sizes_of_spin_moments_μB": {"Sc": {"from": 0.0, "to": 0.44}}}, "list_of_orders": [{"order": "the ground state's order (spins opposed in none of the Sc1–Sc1 pairs at 3.41 Å, none at 7.66 Å and all at 9.46 Å)", "energy_meV_per_magnetic_atom": -1.6}, {"order": "spins opposed in none of the Sc1–Sc1 pairs at 3.41 Å, none at 7.66 Å and half at 9.46 Å", "energy_meV_per_magnetic_atom": -0.6}, {"order": "parallel spins", "energy_meV_per_magnetic_atom": 0}, {"order": "spins opposed in none of the Sc1–Sc1 pairs at 3.41 Å, all at 7.66 Å and half at 9.46 Å", "energy_meV_per_magnetic_atom": 5.3}, {"order": "spins opposed in all of the Sc1–Sc1 pairs at 3.41 Å, none at 7.66 Å and half at 9.46 Å (0.3 μB on Sc)", "energy_meV_per_magnetic_atom": 7.9}]}, "ground_state": {"method": "r²SCAN", "program": "dft", "energy_above_hull_meV_per_atom": 8}, "notes_on_the_results": {"notes": ["By their coarse meshes of k-points, the list's energies can be several meV off.", "The magnetic order is undecided, since the lowest states are too close to rank with confidence. One of them has a net moment of 0.9 μB per formula unit, and the values are for another. Spins are parallel out to 8.41 Å, and opposed in all of the Sc1–Sc1 pairs at 9.49 Å and in all at 10.07 Å. The spins form alternating (010) layers, 8.7 Å apart.", "This is the lowest state found from 11 collinear starts. The list's distances and energies, per magnetic atom, are from rougher runs with fewer k-points, on the structure relaxed from parallel spins. With the two compared states relaxed and with the full k-points, this state lies 1.7 meV per magnetic atom below parallel spins. The list leaves out further states, from +8.5 up. The atoms that count as magnetic here are 1/5 of the Sc."]}}